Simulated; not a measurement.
{"property": "local vibrational modes of a defect", "host": "bixbyite Sc₂O₃", "formula": "Sc2O3", "defect": "Al on a site of Sc paired with Al on a site of Sc", "symbol": "Al_Sc–Al_Sc", "charge": "+1", "space_group_of_the_host": "Ia-3", "series": ["Local modes of Al on a site of Sc paired with another defect, in bixbyite Sc₂O₃", "Local modes of Al_Sc–Al_Sc in bixbyite Sc₂O₃, by charge", "Local modes of Al_Sc–Al_Sc(+1) across hosts"], "method": "Every value is calculated by DFT, and not measured, in the plane-wave PAW program VASP 6.6.1, and is in the meta-GGA r²SCAN unless it's under another method's name. The cell has 80 sites, on the lattice of r²SCAN in our DFT code, with one mean-value k-point, a cutoff of 500 eV and the PAW files Al, O_GW_new and Sc_sv_GW. Its charge has a uniform background, and its forces no correction for that. Each run began with a rough one in PBEsol, from neutral atoms, whose mismatch in charge can set off a BRMIX warning there. The form and spin that it starts from were the lowest at this charge in HSE06, in a search of many sites, shapes and spins in our DFT code, on an earlier build, in which this charge is stable for some Fermi levels. That leaves out states whose carrier spreads into the host's bands. Such a search misses a lower form in about 4% of cases. r²SCAN relaxed that start, and moved each light atom (Al#2 and Al#1) by ±0.02 Å along three axes. The other force constants began as the perfect supercell's in r²SCAN, with guessed springs for new bonds. Those that a local mode needs were then calculated, by further moves along it, until at least 95% of it lay along calculated moves. That analysis is by our own code. To compare methods, the screened hybrid HSE06 and the GGAs PBEsol and RPBE were each set to relax the defect in that cell, and to move one light atom there along its stiffest axis. All keep that one lattice. Each method's own would change its values. There is no dispersion term, spin–orbit coupling, temperature or zero-point expansion of the lattice.", "lab_check": "For modes of heavier atoms, r²SCAN passed a check against 45 measured lines in semiconductors, with none in an oxide. It found no mode for one. Its harmonic values of the rest were 2.0% off on average and 9% at worst, and its changes between defects in one host were 8% off, with the right sign in 269 of the 270 that were over 3%. HSE06 was about 2% off, and PBEsol and RPBE 3 to 4% too low. Over both H and heavier atoms, 45 isotope shifts were 4.6% off. Most of the measured lines were read in abstracts, reviews and tables, and no mode in a gap of the host's bands was among them.", "known_error": "In 95 defects in oxides, nitrides and other crystals with wide gaps, a cell of about twice this size changed local modes by 0.5% on average and 2.6% at most, but for one that relaxed otherwise. A 2×2×2 k-mesh changed those of about 120 defects by 0.2% on average and 3% at most. Harder PAW files at 950 eV changed 115 defects' modes by 0.5% on average and 7% at most. Moving every atom changed three defects' by at most 0.2%. A mode near a band's edge can count as local in one cell and not in another, and one can be missed if it's weakly localised, above all in a gap, or if it lies mostly on a displaced neighbour. Under 1,000 cm⁻¹ HSE06's values, which come from its forces, are now and then rough. ", "definitions": "A local mode here lies outside the perfect crystal's phonon bands (over 1% above their top, or in a gap and 2.5% clear of them), and has at least 30% of its kinetic energy on the light atoms and their neighbours. The defect's other atoms may have modes of their own, which are given apart, and only where they were calculated and lie over 2% above the bands. The point group is that of the atoms within about 3 Å of the defect, to 0.05 Å. Modes that it makes degenerate are given as one, at their mean, since the cell's shape and its k-points can split them, and can lower the point group too. Wavenumbers are harmonic unless they're called anharmonic, and are for each element's commonest isotope. Whether a mode shows in infrared absorption or Raman scattering isn't calculated. A light atom's force constants and own wavenumbers are with every other atom held, along its three principal axes, and aren't lines of a spectrum. Its quartiles are those of the wavenumbers among which its kinetic energy along that axis is shared once all atoms move. Inside the host's bands these are rough, since they rest mostly on the perfect crystal's force constants, and are no sharp lines. A small v is a vacancy.", "structure_in_r²SCAN": {"shape": "One Al lies on a 6-fold site of Sc, with 6 O at 1.92 to 2.06 Å. One Al lies on a 6-fold site of Sc, with 5 O at 1.84 to 1.99 Å. Those two atoms are 3.44 Å apart.", "point_group": "C1", "atoms_Å": {"Al#1": "0.000 0.000 0.000", "Al#2": "2.264 0.126 -2.592", "O#3": "3.645 0.922 -3.508", "O#4": "1.564 -1.217 -3.741", "O#5": "3.473 -0.880 -1.516", "O#6": "-0.752 1.298 1.196", "O#7": "0.667 -1.395 -1.161", "O#8": "-1.274 -1.238 0.808", "O#9": "1.443 1.018 -1.054", "O#10": "-1.190 0.826 -1.321", "O#11": "1.283 -0.821 1.261", "O#12": "1.078 1.340 -3.621"}, "largest_force_left_eV/Å": 0.01}, "electrons_in_r²SCAN": {"net_spin_μB": 1, "moments_in_the_atoms'_spheres_μB": {"O#4": 0.05, "O#7": 0.6, "O#9": 0.12}, "least_gap_within_one_spin_at_the_k_point_eV": 0.82, "energies_of_other_net_spins_above_it_unrelaxed_eV": {"3 μB": 4.69}}, "top_of_the_host's_phonon_bands_in_r²SCAN": "703 cm⁻¹, from the force constants of a perfect cell of 160 sites. Those lack the long-range field of the longest longitudinal optical waves, which may lie higher, or in a gap. Without that field a gap among the optical bands can also close, and a mode in it then isn't listed.", "local_modes": "In r²SCAN none was found about Al#2 and Al#1, whose motion is shared among the host's own modes, or only weakly localised.", "light_atoms_in_r²SCAN": [{"atom": "Al#2", "neighbours_Å": {"O#3": 1.838, "O#4": 1.901, "O#5": 1.905, "O#9": 1.958, "O#12": 1.985}, "principal_axes": [{"axis": "-0.73 -0.55 0.42", "force_constant_eV/Å²": 18.3, "own_wavenumber_cm⁻¹": 429, "quartiles_cm⁻¹": [280, 410, 490]}, {"axis": "-0.55 0.09 -0.83", "force_constant_eV/Å²": 15.1, "own_wavenumber_cm⁻¹": 390, "quartiles_cm⁻¹": [280, 370, 450]}, {"axis": "-0.42 0.83 0.37", "force_constant_eV/Å²": 13.3, "own_wavenumber_cm⁻¹": 366, "quartiles_cm⁻¹": [270, 330, 410]}]}, {"atom": "Al#1", "neighbours_Å": {"O#6": 1.918, "O#7": 1.933, "O#8": 1.951, "O#10": 1.96, "O#11": 1.977, "O#9": 2.057}, "principal_axes": [{"axis": "-0.51 0.73 0.45", "force_constant_eV/Å²": 17.6, "own_wavenumber_cm⁻¹": 421, "quartiles_cm⁻¹": [310, 430, 470]}, {"axis": "-0.28 0.35 -0.89", "force_constant_eV/Å²": 13.0, "own_wavenumber_cm⁻¹": 361, "quartiles_cm⁻¹": [270, 330, 400]}, {"axis": "0.81 0.58 -0.03", "force_constant_eV/Å²": 9.92, "own_wavenumber_cm⁻¹": 316, "quartiles_cm⁻¹": [230, 280, 360]}]}], "own_wavenumber_of_Al#2_along_its_stiffest_axis": {"by_method_cm⁻¹": {"r²SCAN": 429, "HSE06": 440, "PBEsol": 364, "RPBE": 384}, "methods'_range_as_%_of_their_mean": 18.9}, "bonds_by_method_Å": {"mean from Al#2 to O#3, O#4 and O#5": {"r²SCAN": 1.881, "HSE06": 1.883, "PBEsol": 1.903, "RPBE": 1.893}, "mean from Al#1 to O#6, O#7, O#8, O#10 and O#11": {"r²SCAN": 1.948, "HSE06": 1.953, "PBEsol": 1.959, "RPBE": 1.955}}, "host_crystal": {"primitive_cell_Å": ["4.9169 4.9169 4.9169", "4.9169 -4.9169 -4.9169", "-4.9169 4.9169 -4.9169"], "supercell_matrices": {"80 sites": [[1, 0, 1], [0, 1, 1], [-1, -1, 0]]}}, "run_times": ["r²SCAN relaxation, force constants and local modes, in VASP, in the small cell (80 atoms): 4,061 s on 16 vCPUs (AMD EPYC).", "HSE06 relaxation and displacements, in VASP, in the small cell (80 atoms): 4,048 s on 32 vCPUs (Intel Xeon).", "PBEsol relaxation and displacements, in VASP, in the small cell (80 atoms): 3,686 s on 16 vCPUs (AMD EPYC).", "RPBE relaxation and displacements, in VASP, in the small cell (80 atoms): 1,468 s on 16 vCPUs (AMD EPYC).", "r²SCAN single point at another spin, in VASP, in the small cell (80 atoms): 499 s on 16 vCPUs (AMD EPYC)."]}